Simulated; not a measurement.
{"material": "Pnnm CaCl₂(100) on F-43m BeTe(110)", "family": "junctions of semiconductors and insulators", "design": {"substrate": "BeTe", "film": "CaCl2", "fit": 1}, "method": "One abrupt interface between two stoichiometric slabs in vacuum, at 0 K, with the film strained to the substrate. Indices are on the axes of each space group's standard setting. Each crystal was relaxed beforehand in r²SCAN+rVV10 in VASP. The learned potential PET-MAD ranked its faces and endings, and with D3 chose the arrangement, and but for magnetic metals and some other magnets set the film's thinning and inner displacements and each slab's far face, which DFT holds as they are. r²SCAN+rVV10 in our DFT code (PAW, 480 eV, dipole correction) relaxed up to 6 Å on each side of the interface, and the same atoms of each slab alone, for up to three pairs of endings. The values are those of the pair with the highest work of separation less the cost of its two cuts, which is the potential's less what the bare slabs gain in DFT. Band edges are those of the unstrained bulk crystals in HSE06, plus any spin–orbit shift from r²SCAN in VASP, lined up by the atoms' potentials in each slab's middle, and followed to the interface along any field there.", "check_against_measurements": {"summary": "The valence offsets were compared with published measurements on 103 pairs, whatever face was measured, and the conduction offsets on 40, many of them derived from measured gaps. They were 0.91 and 0.93 eV off (root mean square). Half of the valence offsets were within 0.38 eV, but 19 missed by over 1 eV, and the worst by 3.9 eV. Sorted afterwards, those with a face that is said to be made neutral by a partly filled plane, or with a warning of a field, did no better than predicting no change, and those with a gap of over 6 eV were about 1.2 eV off. The work and the dipole are unchecked. About a fifth of the library was added after this comparison: most of its magnets, ordered alloys and semimetals, every crystal of over 24 atoms, and those with Pr, Nd or a noble gas.", "properties": {"valence offset": {"bar": "missed, with a mean error in a change of 0.92 eV, against a bar of 0.35 and 1.76 for predicting no change", "least_change_taken_as_resolved": "0.95 eV"}, "conduction offset": {"bar": "missed, with a mean error in a change of 0.70 eV, against a bar of 0.35 and 1.42 for predicting no change", "least_change_taken_as_resolved": "0.95 eV"}}}, "known_limit": "Our DFT code often warns that a k-mesh, which is shifted off Γ, lacks the crystal's symmetry. For 107 bulk crystals with that warning, the HSE06 gaps were within 0.1 eV of VASP's. Its effect on the slabs is untested.", "warnings": ["Nothing tests how far the two crystals would react in time, or whether this interface could be grown. Other faces, endings or oxygen contents can give very different values."], "caution": "Some of these results are doubtful; see the notes after them.", "substrate": {"formula": "BeTe", "space_group": "F-43m", "lattice_lengths_A": [5.645, 5.645, 5.645], "face": "(110)", "cells_in_the_ending": 1, "outer_planes_before_relaxing": "BeTe, BeTe at 2.0 Å", "on_the_relaxed_bare_face": "each element's outermost atom lies at a depth of 0.0 Å for Te and 0.6 Å for Be", "hse06_gap_eV": 2.38, "r2scan_rvv10_gap_without_spin_orbit_coupling_eV": 2.3, "spin_orbit_coupling_included": true, "bare_ionisation_energy_eV": 5.42, "bare_electron_affinity_eV": 3.03}, "film": {"formula": "CaCl2", "space_group": "Pnnm", "lattice_lengths_A": [6.204, 6.471, 4.142], "face": "(100)", "cells_in_the_ending": 1, "outer_planes_before_relaxing": "Cl, Ca at 1.4 Å, Cl₂ at 3.0 Å (the cut goes through a plane of Cl₂, and leaves it partly filled, with Cl)", "on_the_relaxed_bare_face": "each element's outermost atom lies at a depth of 0.0 Å for Cl and 1.6 Å for Ca", "note": "The lattice lengths are the unstrained crystal's, and the bare levels the strained film's.", "hse06_gap_eV": 7.04, "r2scan_rvv10_gap_without_spin_orbit_coupling_eV": 6.0, "spin_orbit_coupling_included": false, "bare_ionisation_energy_eV": 9.38, "bare_electron_affinity_eV": 2.33}, "fit": "5 cells of CaCl₂(100) on 6 of BeTe(110), with [01-1] along [1-10], in 135.2 Å² and 210 atoms; the film is strained by +4.1% and −3.1% in the plane and −0.9% along its normal", "values": {"valence_offset_eV": -3.73, "conduction_offset_eV": 0.93, "work_of_separation_J_per_m2": 0.48, "shortest_distance_across_A": 2.0, "interface_dipole_eV": 0.23, "alignment": "straddling (type I), with the lower conduction edge in BeTe and the higher valence edge in BeTe"}, "standard_errors": {}, "definitions": {"valence_offset_eV": "The film's valence edge less the substrate's.", "conduction_offset_eV": "The film's conduction edge less the substrate's.", "work_of_separation_J_per_m2": "The energy to part the interface into two relaxed slabs, with the film still strained.", "shortest_distance_across_A": "The shortest distance between an atom of the substrate and one of the film.", "interface_dipole_eV": "How far joining raises the film's levels against the substrate's, from where a common vacuum level puts them."}, "search": ["the learned potential PET-MAD, with D3's dispersion, relaxed 32 placings, and has a work of separation of 0.49 J/m² for this one", "BeTe ends, before relaxing and in one cell of its face, in BeTe, BeTe at 2.0 Å", "CaCl₂ ends, before relaxing and in one cell of its face, in Cl, Ca at 1.4 Å, Cl₂ at 3.0 Å (the cut goes through a plane of Cl₂, and leaves it partly filled, with Cl)"], "other_endings": [], "bonding": "shortest distance across 2.00 Å (Cl–Be, the film's atom first); contacts within 1.17 times their covalent radii and 0.7 Å of both atoms' shortest: Cl–Be 3.7 per nm² at 2.00–2.07 Å, Ca–Te 5.2 per nm² at 3.09–3.56 Å", "structure": {"cell_A": [[-7.983, 0.0, 0.0], [-3.992, -16.935, 0.0], [0.0, 0.0, 51.2]], "symbols": "Be Te Be Te Be Te Be Te Be Te Be Te Be Te Be Te Be Te Be Te Be Te Be Te Be Te Be Te Be Te Be Te Be Te Be Te Be Te Be Te Be Te Be Te Be Te Be Te Be Te Be Te Be Te Be Te Be Te Be Te Be Te Be Te Be Te Be Te Be Te Be Te Be Te Be Te Be Te Be Te Be Te Be Te Be Te Be Te Be Te Be Te Be Te Be Te Be Te Be Te Be Te Be Te Be Te Be Te Be Te Be Te Be Te Be Te Be Te Be Te Cl Ca Cl Cl Ca Cl Cl Ca Cl Cl Ca Cl Cl Ca Cl Cl Ca Cl Cl Ca Cl Cl Ca Cl Cl Ca Cl Cl Ca Cl Cl Ca Cl Cl Ca Cl Cl Ca Cl Cl Ca Cl Cl Ca Cl Cl Ca Cl Cl Ca Cl Cl Ca Cl Cl Ca Cl Cl Ca Cl Cl Ca Cl Cl Ca Cl Cl Ca Cl Cl Ca Cl Cl Ca Cl Cl Ca Cl Cl Ca Cl Cl Ca Cl Cl Ca Cl Cl Ca Cl", "substrate_atoms": 120, "positions_from_the_learned_potential_A": [[-5.98, -8.88, 7.33], [-7.98, -9.99, 6.69], [-7.98, -11.28, 8.77], [-5.98, -7.05, 8.85], [-5.99, -8.48, 10.84], [-7.98, -9.89, 10.82], [-7.98, -11.29, 12.81], [-5.99, -7.06, 12.81], [-5.99, -8.47, 14.81], [-7.98, -9.88, 14.81], [-7.98, -11.29, 16.81], [-5.99, -7.06, 16.81], [-5.99, -8.47, 18.8], [-7.98, -9.88, 18.8], [-7.99, -11.32, 20.75], [-5.98, -7.05, 20.77], [-5.96, -8.5, 22.72], [-8.0, -9.84, 22.68], [-7.99, -11.62, 24.2], [-6.03, -7.16, 24.7], [-5.98, -3.23, 7.33], [-7.98, -4.34, 6.69], [-7.98, -5.63, 8.77], [-5.98, -1.41, 8.85], [-5.99, -2.83, 10.84], [-7.98, -4.25, 10.82], [-7.98, -5.64, 12.81], [-5.99, -1.41, 12.81], [-5.99, -2.82, 14.81], [-7.98, -4.23, 14.81], [-7.98, -5.64, 16.81], [-5.99, -1.41, 16.81], [-5.99, -2.82, 18.8], [-7.98, -4.23, 18.8], [-7.98, -5.63, 20.8], [-5.99, -1.42, 20.83], [-5.99, -2.81, 22.88], [-7.98, -4.23, 22.79], [-8.06, -5.82, 24.63], [-6.03, -1.44, 25.0], [-9.97, -8.88, 7.33], [-3.99, -9.99, 6.69], [-3.99, -11.28, 8.77], [-1.99, -7.05, 8.85], [-9.98, -8.48, 10.84], [-3.99, -9.89, 10.82], [-3.99, -11.29, 12.81], [-2.0, -7.06, 12.81], [-2.0, -8.47, 14.81], [-3.99, -9.88, 14.81], [-3.99, -11.29, 16.81], [-2.0, -7.06, 16.81], [-2.0, -8.47, 18.8], [-3.99, -9.88, 18.8], [-3.99, -11.34, 20.75], [-2.01, -7.03, 20.78], [-2.07, -8.5, 22.73], [-4.0, -9.93, 22.7], [-3.96, -11.24, 24.75], [-2.05, -7.2, 24.75], [-1.99, -3.23, 7.33], [-3.99, -4.34, 6.69], [-3.99, -5.63, 8.77], [-1.99, -1.41, 8.85], [-1.99, -2.83, 10.84], [-3.99, -4.25, 10.82], [-3.99, -5.64, 12.81], [-2.0, -1.41, 12.81], [-2.0, -2.82, 14.81], [-3.99, -4.23, 14.81], [-3.99, -5.64, 16.81], [-2.0, -1.41, 16.81], [-2.0, -2.82, 18.8], [-3.99, -4.23, 18.8], [-4.01, -5.62, 20.79], [-1.99, -1.42, 20.81], [-1.99, -2.82, 22.84], [-4.0, -4.22, 22.77], [-4.04, -5.71, 24.71], [-1.96, -1.49, 24.87], [-5.98, -14.52, 7.33], [-7.98, -15.63, 6.69], [-7.98, -16.92, 8.77], [-5.98, -12.7, 8.85], [-5.99, -14.12, 10.84], [-7.98, -15.54, 10.82], [-3.99, 0.0, 12.81], [-5.99, -12.7, 12.81], [-5.99, -14.11, 14.81], [-7.98, -15.52, 14.81], [-3.99, 0.0, 16.81], [-5.99, -12.7, 16.81], [-5.99, -14.11, 18.8], [-7.98, -15.52, 18.8], [-3.99, -0.01, 20.79], [-6.0, -12.73, 20.79], [-6.0, -14.15, 22.8], [-7.99, -15.57, 22.79], [-3.94, -0.08, 24.77], [-5.96, -12.68, 24.78], [-9.97, -14.52, 7.33], [-3.99, -15.63, 6.69], [-3.99, -16.92, 8.77], [-9.98, -12.7, 8.85], [-9.98, -14.12, 10.84], [-3.99, -15.54, 10.82], [0.0, 0.0, 12.81], [-9.98, -12.7, 12.81], [-9.98, -14.11, 14.81], [-3.99, -15.52, 14.81], [-7.98, 0.0, 16.81], [-9.98, -12.7, 16.81], [-9.98, -14.11, 18.8], [-3.99, -15.52, 18.8], [-11.97, -16.93, 20.79], [-9.97, -12.73, 20.81], [-9.96, -14.11, 22.87], [-3.98, -15.51, 22.76], [-4.02, -16.89, 24.76], [-9.93, -12.7, 24.93], [-9.73, -11.6, 44.51], [-3.35, -13.0, 42.94], [-3.09, -10.67, 41.46], [-9.38, -14.07, 41.37], [-7.36, -12.93, 39.85], [-5.28, -11.84, 38.43], [-9.27, -11.84, 38.2], [-3.39, -12.93, 36.78], [-3.09, -10.63, 35.35], [-9.47, -14.02, 35.13], [-7.38, -12.93, 33.7], [-5.28, -11.84, 32.28], [-9.27, -11.84, 32.05], [-3.43, -12.88, 30.61], [-3.15, -10.56, 29.4], [-9.55, -14.12, 28.98], [-7.58, -13.2, 27.38], [-4.05, -10.05, 26.33], [-4.14, -14.98, 44.51], [-5.75, -16.39, 42.94], [-5.49, -14.06, 41.46], [-7.79, -0.53, 41.37], [-9.76, -16.32, 39.85], [-7.68, -15.23, 38.43], [-3.69, -15.23, 38.2], [-5.78, -16.32, 36.78], [-5.48, -14.02, 35.35], [-7.88, -0.47, 35.13], [-9.77, -16.31, 33.7], [-7.68, -15.23, 32.28], [-3.69, -15.23, 32.05], [-5.8, -16.29, 30.66], [-5.6, -13.99, 29.17], [-7.82, -0.62, 29.23], [-9.91, -16.44, 27.68], [-7.7, -15.7, 26.34], [-2.54, -1.44, 44.51], [-4.15, -2.84, 42.94], [-3.89, -0.51, 41.46], [-2.2, -3.91, 41.37], [-8.16, -2.77, 39.85], [-6.08, -1.68, 38.43], [-2.09, -1.68, 38.2], [-4.19, -2.77, 36.78], [-3.89, -0.47, 35.35], [-2.29, -3.86, 35.13], [-8.18, -2.77, 33.7], [-6.08, -1.68, 32.28], [-2.09, -1.68, 32.05], [-4.19, -2.78, 30.64], [-3.84, -0.56, 29.17], [-2.1, -3.89, 29.15], [-8.38, -2.54, 27.46], [-4.07, -15.62, 26.31], [-4.94, -4.82, 44.51], [-6.55, -6.23, 42.94], [-6.28, -3.9, 41.46], [-4.59, -7.3, 41.37], [-2.57, -6.16, 39.85], [-8.48, -5.07, 38.43], [-4.48, -5.07, 38.2], [-6.58, -6.16, 36.78], [-6.28, -3.86, 35.35], [-4.68, -7.24, 35.13], [-2.59, -6.15, 33.7], [-8.48, -5.07, 32.28], [-4.48, -5.07, 32.05], [-6.54, -6.08, 30.65], [-6.3, -3.78, 29.2], [-4.6, -7.2, 28.94], [-2.41, -6.11, 27.63], [-8.06, -4.95, 26.49], [-7.33, -8.21, 44.51], [-8.94, -9.62, 42.94], [-8.68, -7.29, 41.46], [-6.99, -10.69, 41.37], [-4.97, -9.55, 39.85], [-2.89, -8.45, 38.43], [-6.88, -8.45, 38.2], [-8.98, -9.54, 36.78], [-8.68, -7.24, 35.35], [-7.08, -10.63, 35.13], [-4.98, -9.54, 33.7], [-2.89, -8.45, 32.28], [-6.88, -8.45, 32.05], [-8.99, -9.62, 30.63], [-8.3, -7.46, 28.91], [-7.4, -10.76, 28.55], [-6.11, -8.73, 27.35], [-4.1, -4.55, 26.33]], "relaxed_positions_A": [[-5.98, -8.88, 7.33], [-7.98, -9.99, 6.69], [-7.98, -11.28, 8.77], [-5.98, -7.05, 8.85], [-5.99, -8.48, 10.84], [-7.98, -9.89, 10.82], [-7.98, -11.29, 12.81], [-5.99, -7.06, 12.81], [-5.99, -8.47, 14.81], [-7.98, -9.88, 14.81], [-7.98, -11.29, 16.81], [-5.99, -7.06, 16.81], [-5.99, -8.47, 18.8], [-7.98, -9.88, 18.8], [-7.99, -11.32, 20.74], [-5.99, -7.05, 20.78], [-5.96, -8.49, 22.73], [-8.0, -9.84, 22.69], [-7.99, -11.62, 24.2], [-6.03, -7.16, 24.73], [-5.98, -3.23, 7.33], [-7.98, -4.34, 6.69], [-7.98, -5.63, 8.77], [-5.98, -1.41, 8.85], [-5.99, -2.83, 10.84], [-7.98, -4.25, 10.82], [-7.98, -5.64, 12.81], [-5.99, -1.41, 12.81], [-5.99, -2.82, 14.81], [-7.98, -4.23, 14.81], [-7.98, -5.64, 16.81], [-5.99, -1.41, 16.81], [-5.99, -2.82, 18.8], [-7.98, -4.23, 18.8], [-7.98, -5.63, 20.8], [-5.99, -1.42, 20.84], [-6.0, -2.81, 22.88], [-7.99, -4.23, 22.81], [-8.06, -5.82, 24.64], [-6.02, -1.43, 25.03], [-9.97, -8.88, 7.33], [-3.99, -9.99, 6.69], [-3.99, -11.28, 8.77], [-1.99, -7.05, 8.85], [-9.98, -8.48, 10.84], [-3.99, -9.89, 10.82], [-3.99, -11.29, 12.81], [-2.0, -7.06, 12.81], [-2.0, -8.47, 14.81], [-3.99, -9.88, 14.81], [-3.99, -11.29, 16.81], [-2.0, -7.06, 16.81], [-2.0, -8.47, 18.8], [-3.99, -9.88, 18.8], [-3.99, -11.33, 20.76], [-2.0, -7.03, 20.78], [-2.06, -8.49, 22.72], [-4.0, -9.92, 22.71], [-3.96, -11.24, 24.75], [-2.05, -7.21, 24.77], [-1.99, -3.23, 7.33], [-3.99, -4.34, 6.69], [-3.99, -5.63, 8.77], [-1.99, -1.41, 8.85], [-1.99, -2.83, 10.84], [-3.99, -4.25, 10.82], [-3.99, -5.64, 12.81], [-2.0, -1.41, 12.81], [-2.0, -2.82, 14.81], [-3.99, -4.23, 14.81], [-3.99, -5.64, 16.81], [-2.0, -1.41, 16.81], [-2.0, -2.82, 18.8], [-3.99, -4.23, 18.8], [-4.0, -5.62, 20.79], [-1.99, -1.42, 20.81], [-1.99, -2.82, 22.84], [-4.0, -4.22, 22.78], [-4.03, -5.7, 24.72], [-1.96, -1.49, 24.88], [-5.98, -14.52, 7.33], [-7.98, -15.63, 6.69], [-7.98, -16.92, 8.77], [-5.98, -12.7, 8.85], [-5.99, -14.12, 10.84], [-7.98, -15.54, 10.82], [-3.99, 0.0, 12.81], [-5.99, -12.7, 12.81], [-5.99, -14.11, 14.81], [-7.98, -15.52, 14.81], [-3.99, 0.0, 16.81], [-5.99, -12.7, 16.81], [-5.99, -14.11, 18.8], [-7.98, -15.52, 18.8], [-3.99, -0.01, 20.79], [-6.0, -12.72, 20.79], [-5.99, -14.14, 22.79], [-7.98, -15.56, 22.8], [-3.93, -0.07, 24.77], [-5.95, -12.68, 24.8], [-9.97, -14.52, 7.33], [-3.99, -15.63, 6.69], [-3.99, -16.92, 8.77], [-9.98, -12.7, 8.85], [-9.98, -14.12, 10.84], [-3.99, -15.54, 10.82], [0.0, 0.0, 12.81], [-9.98, -12.7, 12.81], [-9.98, -14.11, 14.81], [-3.99, -15.52, 14.81], [-7.98, 0.0, 16.81], [-9.98, -12.7, 16.81], [-9.98, -14.11, 18.8], [-3.99, -15.52, 18.8], [-11.97, -16.93, 20.8], [-9.98, -12.73, 20.81], [-9.96, -14.1, 22.86], [-3.98, -15.51, 22.78], [-4.02, -16.89, 24.77], [-9.94, -12.71, 24.94], [-9.72, -11.59, 44.52], [-3.35, -13.0, 42.95], [-3.09, -10.67, 41.47], [-9.38, -14.07, 41.38], [-7.36, -12.93, 39.86], [-5.28, -11.84, 38.44], [-9.27, -11.84, 38.21], [-3.38, -12.93, 36.79], [-3.08, -10.63, 35.36], [-9.47, -14.01, 35.14], [-7.37, -12.92, 33.71], [-5.28, -11.84, 32.29], [-9.27, -11.84, 32.06], [-3.43, -12.89, 30.59], [-3.16, -10.55, 29.43], [-9.56, -14.12, 29.0], [-7.58, -13.19, 27.39], [-4.03, -10.06, 26.35], [-4.14, -14.98, 44.52], [-5.74, -16.39, 42.95], [-5.48, -14.06, 41.47], [-7.78, -0.52, 41.38], [-9.75, -16.32, 39.86], [-7.67, -15.22, 38.44], [-3.68, -15.22, 38.21], [-5.78, -16.31, 36.79], [-5.48, -14.01, 35.36], [-7.87, -0.47, 35.14], [-9.77, -16.31, 33.71], [-7.67, -15.22, 32.29], [-3.68, -15.22, 32.06], [-5.79, -16.29, 30.65], [-5.6, -13.99, 29.19], [-7.8, -0.62, 29.25], [-9.91, -16.43, 27.66], [-7.69, -15.7, 26.36], [-2.54, -1.43, 44.52], [-4.15, -2.84, 42.95], [-3.88, -0.51, 41.47], [-2.19, -3.91, 41.38], [-8.16, -2.77, 39.86], [-6.07, -1.67, 38.44], [-2.08, -1.68, 38.21], [-4.18, -2.77, 36.79], [-3.88, -0.47, 35.36], [-2.28, -3.85, 35.14], [-8.17, -2.76, 33.71], [-6.07, -1.67, 32.29], [-2.08, -1.68, 32.06], [-4.18, -2.78, 30.63], [-3.85, -0.54, 29.2], [-2.09, -3.88, 29.17], [-8.37, -2.53, 27.47], [-4.1, -15.63, 26.34], [-4.93, -4.82, 44.52], [-6.54, -6.22, 42.95], [-6.28, -3.9, 41.47], [-4.59, -7.3, 41.38], [-2.57, -6.15, 39.86], [-8.47, -5.06, 38.44], [-4.48, -5.06, 38.21], [-6.58, -6.15, 36.79], [-6.28, -3.85, 35.36], [-4.68, -7.24, 35.14], [-2.58, -6.15, 33.71], [-8.47, -5.06, 32.29], [-4.48, -5.06, 32.06], [-6.53, -6.09, 30.64], [-6.3, -3.78, 29.22], [-4.58, -7.19, 28.97], [-2.41, -6.09, 27.63], [-8.06, -4.94, 26.51], [-7.33, -8.21, 44.52], [-8.94, -9.61, 42.95], [-8.67, -7.28, 41.47], [-6.98, -10.68, 41.38], [-4.96, -9.54, 39.86], [-2.88, -8.45, 38.44], [-6.87, -8.45, 38.21], [-8.97, -9.54, 36.79], [-8.67, -7.24, 35.36], [-7.07, -10.63, 35.14], [-4.98, -9.54, 33.71], [-2.88, -8.45, 32.29], [-6.87, -8.45, 32.06], [-8.99, -9.62, 30.63], [-8.3, -7.45, 28.94], [-7.4, -10.76, 28.58], [-6.08, -8.75, 27.38], [-4.11, -4.54, 26.35]], "largest_force_eV_per_A": 0.049}, "notes_on_the_results": {"warnings": ["CaCl₂'s bare levels, and so the dipole, are those of its partly filled plane, and may be far from a real surface's. So may the line-up, where the crystals hardly bond.", "The joined cell has rearranged, moving an atom of Cl in CaCl₂ by 4.1 Å, and another search could end elsewhere.", "The crystals have begun to react or mix, and the values include that. These atoms have lost at least half of their shortest bonds to their own crystal, and are bonded to the other: 3 Cl of CaCl₂ (from Ca to Be)."]}, "run_times": ["structure search with the learned potential PET-MAD and D3 (210 atoms): 443 s on 16 vCPUs (AMD EPYC).", "r²SCAN+rVV10 potentials and edges of a bulk crystal in our DFT code, 2 runs (2 to 6 atoms): 4 s each on 16 vCPUs (AMD EPYC).", "HSE06 band edges of a bulk crystal in our DFT code, 2 runs (2 to 6 atoms): 6 to 8 s each on 16 vCPUs (AMD EPYC, Intel Xeon).", "r²SCAN+rVV10 relaxation of a slab in our DFT code, 3 runs (90 to 210 atoms): 136 to 666 s each on 16 vCPUs (Intel Xeon).", "r²SCAN+rVV10 single point of a slab in our DFT code, 3 runs (90 to 210 atoms): 97 to 410 s each on 16 vCPUs (Intel Xeon)."]}